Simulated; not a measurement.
{"film": "amorphous In–Ga oxide (In:Ga = 1:2)", "defect": "one F in place of an O", "series": "F atoms in place of O in amorphous In–Ga oxide (In:Ga = 1:2), from site to site", "method": "Plane-wave PAW DFT in our DFT code, at the one k-point (¼, ¼, ¼) and at the film's own fixed lattice. r²SCAN found the structures, with the middle of a smooth cutoff at 330 eV in the searches and then at 540 eV. HSE06, DD-PBE0 and HISS are single points at those structures, at 510 eV. DD-PBE0 has 1/ε∞ = 0.284 of exact exchange, by the film's calculated ε∞, and HISS is a double range-separated hybrid. An even number of electrons was relaxed without spin, and then tested for a lower magnetic state in r²SCAN, but not in the hybrids. \"HSE06, relaxed\" is no single point, but has each structure converged again in HSE06. At each charge DFT relaxed starting structures about the site. Where a first round of those gave a form of the wanted sort, with an even number of electrons, a learned potential proposed more. The lowest form of that sort was taken, which needn't be the lowest in the cell. Where hops were searched, it then settled, step by step, into any lower minimum that it reaches with its charge kept, either over less than 0.2 eV or, if that minimum is no hop away, by a way no higher than its lowest hop. The film wasn't annealed about it. At +1 it's the ion F⁻ at the chosen O's site, or within 2.5 Å of it. At −1, r²SCAN searched for a form that traps two further electrons on metals, of which one lies within 4.2 Å of that site or of the ion. Where there is none, or the level (+1/−1) lies over the conduction edge, it's a shallow donor as far as this search shows, and any such trap is at most metastable. Its starts had the ion at or beside its site, so that form and level are for an ion that has had no time to diffuse away. Parting into a neutral vacancy and a distant ion is often lower, and is estimated apart, where both were calculated. That adds the vacancy's formation energy to that of the added ion that is its cell's lowest in r²SCAN, with no interaction or barrier. Charge 0 wasn't searched, since all three traps of one electron that we tested gave it to the band in a larger cell. A hop moves the defect by over 1.5 Å, or changes which anions are bonded to each other. It keeps its charge all the way, and in r²SCAN has a barrier back of at least 0.15 eV. Ways on which the charge leaves for a band weren't aimed at, and don't count. A move of under 2.5 Å counts only if the ion both loses a metal and gains one. Changing places with an O was hardly searched. A hop may only cross the void that it's in, and leaving that can take several times as much, so the lowest doesn't show how mobile it is. Its hops were aimed at places between the film's atoms. Most leave its own site vacant, though an O may move in. Those by way of a second vacancy, which may be far lower, weren't searched. A hop's barrier is r²SCAN's highest saddle over the start, with no zero-point energy or correction for images. Where it has several, those within 0.1 eV of that one were tested too, and some lower ones, as where its prefactor is large. Its rate adds the waiting time over any of them that lengthens the wait by a quarter or more in some method. An untested one may still be the slowest. A rate is along that one way, and counts no time in any minimum but the start. A hop's end may fall further. A single hop may be undone, so these aren't the activation energies of diffusion. Climbing-image nudged elastic bands (NEBs) ran towards the likeliest neighbouring minima. A saddle was sought at each hump, and any that converged was relaxed down both sides, until saddles, or NEBs with no hump, joined the two ends, or a few rounds had run. The lowest hops found are given, with each sort of end in turn. Rates are from harmonic transition-state theory with quantum modes and no thermal expansion, times Skodje and Truhlar's tunnelling factor for a parabolic barrier. A prefactor is one saddle's rate divided by exp(−barrier/kT), so it includes the zero-point energy, which the barrier leaves out. Every method's rate has r²SCAN's prefactor, in which any other mode within 15 cm⁻¹ of zero counts as 15. The modes are the whole cell's, at the lower cutoff. Structures and charges are r²SCAN's. A way that was still unjoined after a few rounds of NEBs was dropped, unless those put it under every joined hop, in which case more were run. In, Ga and Zn count as bonded to O, F or N within 2.65, 2.35 and 2.5 Å, and to Cl within 0.35 more. Two anions are bonded within 2.1 Å, or 2.3 with Cl. A metal's count of O leaves out an added O₂. Its bond to O is broken or made if it passes that length by 0.15 Å on both sides.", "film's_making": "The film is modelled by 8 cubic, periodic and stoichiometric cells of 180 atoms, with no surface and no hydrogen of their own. A learned potential cooled each from a melt, at 10 K/ps from 1,900 to 700 K, at no pressure. r²SCAN relaxed the cells to zero pressure, though a cube keeps a shear stress of about 1 GPa, and aged them: it put a vacancy (neutral, and +2) or a proton at each O, or a hydride beside each metal atom, relaxed, undid that and relaxed again, and kept any form that was over 0.04 eV lower with no O–O or metal–metal bond. A wider search can still find lower ones. A sputtered or ALD film isn't made so, and its structure may differ.", "known_errors": "At 14 sites of seven such defects in two compositions, r²SCAN's search was repeated with about twice the starts and paths. Two, of F and Cl in an O's place, found lower starts and hadn't ended. Of the others' 14 lowest barriers, eight stayed within 0.05 eV, and six fell, by 3 to 23%, so a lower hop is often missed. Converged again in cells four times as large, in r²SCAN at the lower cutoff, 13 barriers moved by 0.06 eV (root mean square; 4% of their mean), and one of them by about 20%. Another, which moves 26 atoms, didn't converge there. At the same structures, 94 r²SCAN barriers, none of them O₂'s, differed in VASP by 0.05 eV (root mean square; 4% of their mean), and the oxide ion's by 9%. Against the RPA at the same structures, 131 barriers of F, Cl, N₂ and the oxide ion differed by 8% in r²SCAN, 4% in HSE06, 5% in DD-PBE0 and 14% in HISS (root mean squares, over their mean of 1.3 eV). These defects' prefactors weren't tested, and nor was the harmonic approximation.", "lab_check": "We know of no measured barrier or rate that is surely this defect's, so these values are unchecked.", "cell": {"atoms": "In24 Ga48 O108", "side_Å": 13.18, "film's_density_g/cm³": 5.82}, "site": "cell 8, site 115 (In2Ga), an O that was chosen at random, apart from its cell's others", "charges": [{"charge": "+1", "start": {"it_is": "a fluoride ion", "its_anions": [{"atom": "F", "its_metals_(and_how_many_O_each_has)": "Ga at 1.86 Å (3 O), In at 2.22 Å (5 O), In at 2.32 Å (5 O)", "Bader_charge_e": -0.78}]}, "search": "18 relaxations at neighbouring places, 10 NEBs and 11 saddles, some of which may be the same", "hops": [{"hop": "F moves to another place", "its_move_Å": 2.92, "its_metals": {"kept": "In", "lost": "InGa", "gained": "InGa"}, "from_its_site_at_the_start_and_the_end_Å": [0.1, 2.9], "an_O_ends_within_1_Å_of_where_it_was": false, "saddles_on_the_way": 2, "at_the_highest": "a rearrangement on the way", "film's_change": {"furthest_move": "F by 2.92 Å", "move_over_0.5_Å": "1 F, 2 O, 1 In and 2 Ga", "bonds_broken": "2 In–O and 1 Ga–O", "bonds_made": "1 In–O and 2 Ga–O"}, "saddle": {"its_unstable_mode_moves_most": "O", "its_anions": [{"atom": "F", "its_metals_(and_how_many_O_each_has)": "In at 2.08 Å (4 O), Ga at 2.22 Å (4 O), In at 2.24 Å (5 O)", "Bader_charge_e": -0.76}], "moving_O's_metals": "Ga at 1.78 Å (4 O), In at 1.98 Å (5 O)", "atoms_within_3.5_Å_of_the_moving_O_xyz": "O 0.00 0.00 0.00; Ga -1.68 -0.11 -0.58; In 1.67 -0.86 0.61; F -2.01 0.83 1.40; O 0.18 -1.66 2.18; O -1.38 -0.85 -2.36; O 2.61 -0.19 -1.23; O 0.76 1.73 -2.56; O -2.72 -1.66 -0.21; Ga 2.33 1.57 -1.61; In -1.17 -0.16 3.03; O -2.92 1.16 -1.03; O 2.38 2.32 0.07; Ga -0.43 -3.11 1.12", "imaginary_wavenumber_cm⁻¹": 43}, "end": {"it_is": "a fluoride ion", "its_anions": [{"atom": "F", "its_metals_(and_how_many_O_each_has)": "Ga at 2.01 Å (4 O), In at 2.16 Å (4 O), In at 2.56 Å (5 O)", "Bader_charge_e": -0.78}]}, "end_over_the_start_eV": {"r²SCAN": 1.65, "HSE06": 1.71, "DD-PBE0": 1.71, "HISS": 1.83, "HSE06, relaxed": 1.71}, "barrier_eV": {"r²SCAN": 2.54, "HSE06": 2.66, "DD-PBE0": 2.68, "HISS": 2.84, "HSE06, relaxed": 2.66}, "barrier's_range_across_methods": {"eV": 0.3, "percent_of_their_mean": 11}, "repeats": [{"method": "Exact exchange with RPA correlation in our DFT code, on r²SCAN's orbitals, with a screening cutoff of 200 eV and at the same k-point and structures. The program warns of so coarse a mesh, but in one InGaZnO₄ cell a 2×2×2 one moved a level and two barriers of vacancies or H by under 0.01 eV (about 1% of a barrier).", "barrier_eV": 2.62}], "zero-point_change_eV": -0.02, "rates": {"100 °C": {"prefactor_THz": 7.7, "log10_of_the_rate_per_second": {"r²SCAN": -21.5, "HSE06": -23.1, "DD-PBE0": -23.3, "HISS": -25.5, "HSE06, relaxed": -23.1}, "range_in_decades": 4.0}, "250 °C": {"prefactor_THz": 7.3, "log10_of_the_rate_per_second": {"r²SCAN": -11.6, "HSE06": -12.8, "DD-PBE0": -13.0, "HISS": -14.5, "HSE06, relaxed": -12.8}, "range_in_decades": 2.9}, "400 °C": {"prefactor_THz": 7.1, "log10_of_the_rate_per_second": {"r²SCAN": -6.2, "HSE06": -7.1, "DD-PBE0": -7.2, "HISS": -8.4, "HSE06, relaxed": -7.1}, "range_in_decades": 2.2}}}], "barriers_of_the_other_hops_that_were_found,_in_r²SCAN_at_the_lower_cutoff_eV": [2.6, 3.08, 3.33, 3.54]}], "note_on_the_runs": "A run of rough relaxations has up to four, with the time of all and the steps of the longest.", "run_times": ["rough r²SCAN relaxations of a search, in our DFT code, 5 runs (180 atoms): 319 to 1,498 s each on 4 vCPUs (AMD EPYC 9755, Intel Xeon).", "rough r²SCAN bands, with their saddles and descents, in our DFT code, 10 runs (180 atoms): 672 to 3,278 s each on 4 vCPUs (AMD EPYC, AMD EPYC 9755, Intel Xeon).", "r²SCAN saddle search and single point, in our DFT code (180 atoms): 465 s on 8 vCPUs (AMD EPYC 9755).", "single points in HSE06, DD-PBE0, HISS, with the search for lower states, in our DFT code, 2 runs (180 atoms): 1,142 to 1,181 s each on 16 vCPUs (Intel Xeon).", "HSE06 saddle search and single point, in our DFT code (180 atoms): 1,132 s on 16 vCPUs (AMD EPYC).", "r²SCAN relaxation and single point, in our DFT code (180 atoms): 179 s on 8 vCPUs (AMD EPYC).", "HSE06 relaxation and single point, in our DFT code (180 atoms): 787 s on 16 vCPUs (AMD EPYC 9755).", "the whole cell's rough r²SCAN force constants, by finite differences, in our DFT code, 2 runs (180 atoms): 29,627 to 34,834 s each on 4 vCPUs (Intel Xeon).", "single point with r²SCAN, then the RPA, in our DFT code, 2 runs (180 atoms): 325 to 329 s each on one H100."]}